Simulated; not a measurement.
{"title": "Electromigration through the bulk of Al3Li: activation energies and diffusion coefficients", "crystal": {"formula": "Al3Li", "structure": "L12", "space group": "Pm-3m (221)", "r²SCAN conventional cell's edges in Å, and its angles": [4.001, 4.001, 4.001, 90.0, 90.0, 90.0]}, "method": "Plane-wave PAW DFT in our DFT code, in a periodic cell of 108 sites, at the perfect crystal's lattice at 0 K, with no spin–orbit coupling or zero-point energy. The learned potential PET-MAD proposed the starting structures, and gives none of the values. Structures and vibrations are r²SCAN's, without spin, with 0.25 eV of Gaussian smearing and k-points about 0.26 Å⁻¹ apart. Energies are single points on an interpolated mesh that is three times as fine, extrapolated from 0.15 eV of smearing to none, each with a search for lower electronic and magnetic states at 0.37 Å⁻¹. PBEsol and RPBE take those structures, scaled to their own volumes of the crystal. The smooth cutoff's middle is 360 eV in r²SCAN and 360 eV in the others. Each energy is corrected to zero pressure, by r²SCAN's stress and bulk modulus. Saddles are from climbing-image elastic bands, and each carrier counts only the lowest routes that were found.", "lab_check": "This method missed its lab check. The main method differed from the measured values of 12 energies of vacancies' formation and migration by 12% on average; 5 elements' activation energies of self-diffusion by 3% on average; 5 elements' diffusion coefficients at high temperatures by a factor of 6.9 on average (all too low); 7 tracers' activation energies in compounds by 27% on average (5 too high); and 4 tracers' diffusion coefficients in compounds by a factor of 110 on average (all too low). Those are in Al, Co, Cu, Mo, MoSi2, Ni2Si, Ni3Al, NiAl, TiAl and W, and we found no firm value for Ru, Rh or Ir. Only the compounds' tracers were outside our limits. Compounds were taken as exactly stoichiometric, though a slight excess of one element can move their energies by more than these misses.", "our_tests": "In r²SCAN, in five or six crystals of high symmetry, cells of over twice the size moved 24 single defects' formation energies by 2% on average (0.13 eV at most), and 10 vacancies' barriers by 2% (0.08 eV). One of those cells' 9 searches for an interstitial missed its lowest form, by 0.2 eV. Denser k-points moved such energies by under 1% on average, and prefactors by up to threefold. A second search, on another potential, repeated 20 of 20 defects' barriers, and VASP's single points differed on 13 by under 1% on average (0.04 eV at most). A search can still miss a lower form or route. ", "about": "A current moves atoms by biasing their diffusion, and this gives that diffusion through the bulk, from the listed carriers alone. Their walks' count of parallel paths can be threefold off. A narrow line's surfaces and boundaries are usually faster. An activation energy is the slope of an Arrhenius plot at 300 °C, and includes the carrier's formation. An element's D is its drift speed under a unit force on its atoms, times kT. It counts only net transport. Cycles that swap like atoms add nothing to it, so a tracer can diffuse many times faster, with a lower activation energy. The faster element's drift first changes the composition, while a void needs whole formula units to leave, whose D is that with the composition kept. The divacancy has one vacancy of each element, and an antisite's vacancy is on the sites that the antisite has joined. Defects are dilute and in equilibrium, which a real film may be far from at 400 °C or less. All methods take their entropies from r²SCAN's classical harmonic vibrations, with any under 1.0 THz raised to that, and with an even thermal expansion to first order. Electrons' and spins' entropies are left out. A compound's formation energies are effective ones: the slope of the Arrhenius plot of a defect's number at 300 °C, at a fixed composition, which is about zero for the defect that holds an excess. An excess of either element is held in solution, though a real crystal may shed it as another phase. The temperatures stand for a working chip, an accelerated test and the hottest step in making its wiring, at zero pressure. The current's force isn't calculated here.", "carriers that rest as other defects, in r²SCAN": {"Al vacancy": "Li vacancy and Li on Al's site", "divacancy": "2 × Li vacancy and Li on Al's site", "Al interstitial": "Al on Li's site and Li interstitial"}, "by composition": {"stoichiometric": {"in any direction": {"each carrier's activation energy at its limiting saddle, eV": {"Al vacancy": {"r²SCAN": 1.66, "PBEsol": 1.61, "RPBE": 1.49}, "Li vacancy": {"r²SCAN": 1.96, "PBEsol": 1.84, "RPBE": 1.7}, "Al antisite with a vacancy": {"r²SCAN": 2.21, "PBEsol": 2.05, "RPBE": 1.92}, "Li antisite with a vacancy": {"r²SCAN": 1.89, "PBEsol": 1.84, "RPBE": 1.72}, "divacancy": {"r²SCAN": 2.1, "PBEsol": 2.09, "RPBE": 1.87}, "Al interstitial": {"r²SCAN": 2.49, "PBEsol": 2.56, "RPBE": 2.26}, "Li interstitial": {"r²SCAN": 2.36, "PBEsol": 2.19, "RPBE": 2.19}}, "Al": {"set mainly, in r²SCAN at 300 °C, by the": "Al vacancy", "activation energy, eV": {"r²SCAN": 1.68, "PBEsol": 1.64, "RPBE": 1.52, "spread": "0.16 eV, or 10% of their mean size"}, "r²SCAN prefactor, cm²/s": 0.05, "r²SCAN activation volume, in atoms' volumes": 0.95, "log10 of D, in cm²/s": {"100 °C": {"r²SCAN": -23.9, "PBEsol": -23.3, "RPBE": -21.7, "spread": 2.2}, "300 °C": {"r²SCAN": -16.1, "PBEsol": -15.6, "RPBE": -14.6, "spread": 1.5}, "400 °C": {"r²SCAN": -13.8, "PBEsol": -13.5, "RPBE": -12.6, "spread": 1.2}}}, "Li": {"set mainly, in r²SCAN at 300 °C, by the": "Li antisite with a vacancy", "shares in that control, as d ln D / d ln(the carrier's rate)": {"Li vacancy": 0.36, "Li antisite with a vacancy": 0.59}, "activation energy, eV": {"r²SCAN": 1.93, "PBEsol": 1.87, "RPBE": 1.75, "spread": "0.19 eV, or 10% of their mean size"}, "r²SCAN prefactor, cm²/s": 0.8, "r²SCAN activation volume, in atoms' volumes": 1.02, "log10 of D, in cm²/s": {"100 °C": {"r²SCAN": -26.1, "PBEsol": -25.0, "RPBE": -23.2, "spread": 2.9}, "300 °C": {"r²SCAN": -17.1, "PBEsol": -16.2, "RPBE": -15.1, "spread": 2.0}, "400 °C": {"r²SCAN": -14.6, "PBEsol": -13.8, "RPBE": -12.8, "spread": 1.8}}}, "whole formula units": {"set mainly, in r²SCAN at 300 °C, by the": "Al vacancy", "shares in that control, as d ln D / d ln(the carrier's rate)": {"Al vacancy": 0.34, "Li vacancy": 0.31, "Li antisite with a vacancy": 0.31}, "activation energy, eV": {"r²SCAN": 1.85, "PBEsol": 1.75, "RPBE": 1.62, "spread": "0.23 eV, or 13% of their mean size"}, "r²SCAN prefactor, cm²/s": 0.4, "r²SCAN activation volume, in atoms' volumes": 1.0, "log10 of D, in cm²/s": {"100 °C": {"r²SCAN": -25.6, "PBEsol": -24.4, "RPBE": -22.7, "spread": 2.9}, "300 °C": {"r²SCAN": -16.7, "PBEsol": -15.9, "RPBE": -14.8, "spread": 1.9}, "400 °C": {"r²SCAN": -14.3, "PBEsol": -13.7, "RPBE": -12.7, "spread": 1.6}}}}}, "0.2 at.% more Al": {"in any direction": {"each carrier's activation energy at its limiting saddle, eV": {"Al vacancy": {"r²SCAN": 1.68, "PBEsol": 1.63, "RPBE": 1.51}, "Li vacancy": {"r²SCAN": 1.88, "PBEsol": 1.8, "RPBE": 1.66}, "Al antisite with a vacancy": {"r²SCAN": 2.02, "PBEsol": 1.94, "RPBE": 1.82}, "Li antisite with a vacancy": {"r²SCAN": 2.03, "PBEsol": 1.92, "RPBE": 1.79}, "divacancy": {"r²SCAN": 2.04, "PBEsol": 2.06, "RPBE": 1.84}, "Al interstitial": {"r²SCAN": 2.46, "PBEsol": 2.55, "RPBE": 2.24}, "Li interstitial": {"r²SCAN": 2.44, "PBEsol": 2.24, "RPBE": 2.24}}, "Al": {"set mainly, in r²SCAN at 300 °C, by the": "Al vacancy", "activation energy, eV": {"r²SCAN": 1.71, "PBEsol": 1.66, "RPBE": 1.54, "spread": "0.17 eV, or 10% of their mean size"}, "r²SCAN prefactor, cm²/s": 0.08, "r²SCAN activation volume, in atoms' volumes": 0.95, "log10 of D, in cm²/s": {"100 °C": {"r²SCAN": -24.2, "PBEsol": -23.5, "RPBE": -21.9, "spread": 2.3}, "300 °C": {"r²SCAN": -16.1, "PBEsol": -15.7, "RPBE": -14.6, "spread": 1.5}, "400 °C": {"r²SCAN": -13.9, "PBEsol": -13.5, "RPBE": -12.6, "spread": 1.3}}}, "Li": {"set mainly, in r²SCAN at 300 °C, by the": "Li vacancy", "shares in that control, as d ln D / d ln(the carrier's rate)": {"Li vacancy": 0.52, "Li antisite with a vacancy": 0.37}, "activation energy, eV": {"r²SCAN": 1.96, "PBEsol": 1.85, "RPBE": 1.72, "spread": "0.24 eV, or 13% of their mean size"}, "r²SCAN prefactor, cm²/s": 1.0, "r²SCAN activation volume, in atoms' volumes": 1.03, "log10 of D, in cm²/s": {"100 °C": {"r²SCAN": -25.9, "PBEsol": -24.4, "RPBE": -22.7, "spread": 3.2}, "300 °C": {"r²SCAN": -17.1, "PBEsol": -16.2, "RPBE": -15.0, "spread": 2.1}, "400 °C": {"r²SCAN": -14.6, "PBEsol": -13.7, "RPBE": -12.8, "spread": 1.8}}}, "whole formula units": {"set mainly, in r²SCAN at 300 °C, by the": "Li vacancy", "shares in that control, as d ln D / d ln(the carrier's rate)": {"Al vacancy": 0.31, "Li vacancy": 0.43, "Li antisite with a vacancy": 0.18}, "activation energy, eV": {"r²SCAN": 1.87, "PBEsol": 1.73, "RPBE": 1.6, "spread": "0.27 eV, or 16% of their mean size"}, "r²SCAN prefactor, cm²/s": 0.5, "r²SCAN activation volume, in atoms' volumes": 1.01, "log10 of D, in cm²/s": {"100 °C": {"r²SCAN": -25.3, "PBEsol": -24.0, "RPBE": -22.2, "spread": 3.1}, "300 °C": {"r²SCAN": -16.7, "PBEsol": -15.9, "RPBE": -14.8, "spread": 1.9}, "400 °C": {"r²SCAN": -14.3, "PBEsol": -13.7, "RPBE": -12.7, "spread": 1.6}}}}}, "0.2 at.% more Li": {"in any direction": {"each carrier's activation energy at its limiting saddle, eV": {"Al vacancy": {"r²SCAN": 1.63, "PBEsol": 1.6, "RPBE": 1.48}, "Li vacancy": {"r²SCAN": 2.05, "PBEsol": 1.89, "RPBE": 1.75}, "Al antisite with a vacancy": {"r²SCAN": 2.4, "PBEsol": 2.16, "RPBE": 2.02}, "Li antisite with a vacancy": {"r²SCAN": 1.75, "PBEsol": 1.77, "RPBE": 1.65}, "divacancy": {"r²SCAN": 2.15, "PBEsol": 2.12, "RPBE": 1.9}, "Al interstitial": {"r²SCAN": 2.51, "PBEsol": 2.58, "RPBE": 2.27}, "Li interstitial": {"r²SCAN": 2.28, "PBEsol": 2.15, "RPBE": 2.15}}, "Al": {"set mainly, in r²SCAN at 300 °C, by the": "Al vacancy", "activation energy, eV": {"r²SCAN": 1.65, "PBEsol": 1.62, "RPBE": 1.51, "spread": "0.14 eV, or 9% of their mean size"}, "r²SCAN prefactor, cm²/s": 0.03, "r²SCAN activation volume, in atoms' volumes": 0.94, "log10 of D, in cm²/s": {"100 °C": {"r²SCAN": -23.6, "PBEsol": -23.1, "RPBE": -21.4, "spread": 2.2}, "300 °C": {"r²SCAN": -16.0, "PBEsol": -15.6, "RPBE": -14.5, "spread": 1.5}, "400 °C": {"r²SCAN": -13.8, "PBEsol": -13.5, "RPBE": -12.5, "spread": 1.3}}}, "Li": {"set mainly, in r²SCAN at 300 °C, by the": "Li antisite with a vacancy", "activation energy, eV": {"r²SCAN": 1.82, "PBEsol": 1.87, "RPBE": 1.75, "spread": "0.12 eV, or 7% of their mean size"}, "r²SCAN prefactor, cm²/s": 0.1, "r²SCAN activation volume, in atoms' volumes": 0.99, "log10 of D, in cm²/s": {"100 °C": {"r²SCAN": -24.7, "PBEsol": -24.4, "RPBE": -22.7, "spread": 2.0}, "300 °C": {"r²SCAN": -17.0, "PBEsol": -16.2, "RPBE": -15.1, "spread": 1.9}, "400 °C": {"r²SCAN": -14.5, "PBEsol": -13.8, "RPBE": -12.8, "spread": 1.7}}}, "whole formula units": {"set mainly, in r²SCAN at 300 °C, by the": "Al vacancy", "shares in that control, as d ln D / d ln(the carrier's rate)": {"Al vacancy": 0.42, "Li vacancy": 0.18, "Li antisite with a vacancy": 0.38}, "activation energy, eV": {"r²SCAN": 1.77, "PBEsol": 1.76, "RPBE": 1.63, "spread": "0.14 eV, or 8% of their mean size"}, "r²SCAN prefactor, cm²/s": 0.08, "r²SCAN activation volume, in atoms' volumes": 0.98, "log10 of D, in cm²/s": {"100 °C": {"r²SCAN": -24.3, "PBEsol": -23.9, "RPBE": -22.3, "spread": 2.0}, "300 °C": {"r²SCAN": -16.6, "PBEsol": -16.0, "RPBE": -14.9, "spread": 1.7}, "400 °C": {"r²SCAN": -14.3, "PBEsol": -13.7, "RPBE": -12.7, "spread": 1.6}}}}}}, "for reference, copper, calculated alike": {"set mainly, in r²SCAN at 300 °C, by the": "Cu vacancy", "activation energy, eV": {"r²SCAN": 1.96, "PBEsol": 2.07, "RPBE": 1.68, "spread": "0.39 eV, or 20% of their mean size"}, "r²SCAN prefactor, cm²/s": 0.05, "r²SCAN activation volume, in atoms' volumes": 0.83, "log10 of D, in cm²/s": {"100 °C": {"r²SCAN": -27.8, "PBEsol": -29.3, "RPBE": -24.1, "spread": 5.2}, "300 °C": {"r²SCAN": -18.6, "PBEsol": -19.5, "RPBE": -16.1, "spread": 3.4}, "400 °C": {"r²SCAN": -16.0, "PBEsol": -16.8, "RPBE": -13.9, "spread": 2.9}}}, "doubts": ["Some of these results are doubtful; see the notes after them."], "notes_on_the_results": {"doubts": ["For the Al interstitial: One of its main hops, in some method, has a prefactor that is about a hundredfold or more from our hops' median. We haven't tested whether the harmonic approximation holds there, so what it carries may be far off."]}}